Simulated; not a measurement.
{"formula": "RaPoO3", "space_group": "P2_1/m", "property": "effective masses", "method": {"name": "r²SCAN+rVV10 without spin–orbit coupling or phonons, as the bare bands' conductivity masses, averaged over each edge's carriers at 300 K", "program": "The DFT code and BoltzTraP2 26.3.1", "known_error": "In our tests against HSE06 with spin–orbit coupling, r²SCAN's mean masses were 8% off for the electrons of 12 semiconductors and 13% off for the holes of nine, which were mostly too light."}, "notes": ["A carrier's mass is the harmonic mean over directions.", "The distance to the next band is the least at one k-point, among the states within 0.1 eV of the edge.", "Spin–orbit coupling on its heavy atoms can change the masses markedly.", "Coordinates of k are in the reciprocal axes of the conventional cell.", "The remaining notes are on the crystal's structure and ground state.", "Nearly all the compounds of Po and Ra from which the hull is built are copies of like elements' compounds, so a missing competing phase is likelier than usual.", "With spin–orbit coupling a gap in r²SCAN+rVV10 is usually too narrow, so it needn't be nearer the real one than the gap without."], "caution": "The crystal's structure or ground state is in some doubt; see the notes after the results.", "values": {"electron_mass_mₑ": 1.4, "electron_masses_by_direction_mₑ": {"along b": 0.93, "at 5° from a": 0.99, "at 5° from the normal to the ab plane": 13}, "electron_density_of_states_mass_mₑ": 2.8, "effective_density_of_conduction_states_at_300_K_per_cm3": 1.2e+20, "conduction_bottom_at": "zone-boundary point k = (0.5, 0, −0.5)", "distance_to_the_next_conduction_band_eV": 1.06, "hole_mass_mₑ": 0.54, "hole_masses_by_direction_mₑ": {"along a": 0.19, "normal to the ab plane": 13, "along b": 13}, "hole_density_of_states_mass_mₑ": 3.3, "effective_density_of_valence_states_at_300_K_per_cm3": 1.5e+20, "valence_top_at": "zone-boundary point k = (0.5, 0, 0)", "distance_to_the_next_valence_band_eV": 0.0}, "structure": {"cell": {"a": 4.459, "b": 6.333, "c": 7.354, "beta": 106.06}, "sites": [["Ra", "2e", 0.1701, 0.25, 0.3306], ["Po", "2e", 0.4253, 0.25, 0.8678], ["O", "2e", 0.8987, 0.25, 0.9006], ["O", "4f", 0.3301, 0.0158, 0.6816]], "relaxed_in": "r²SCAN+rVV10", "starting_structure": "a guess, made by putting other elements into another crystal's structure, with its cell estimated from like compounds, by learned potentials and a fit to DFT's volumes"}, "ground_state": {"method": "r²SCAN+rVV10", "program": "dft", "energy_above_hull_meV_per_atom": 64, "magnetic_order": "none"}, "notes_on_the_results": {"notes": ["The remaining notes are on the crystal's structure and ground state.", "The crystal's strongest bonds, judged by their lengths, formed layers before its relaxation, and now form a three-dimensional network.", "The crystal lies 64 meV per atom above another structure of this formula, one built by analogy with a form of BaPbO₃, in space group I4/mcm.", "Spin–orbit coupling narrows the gap in r²SCAN+rVV10 little, if at all. In our tests on such compounds of Pb, Bi or Po, that gap was typically 20 to 30% narrower than HSE06's, which may itself be too wide."]}, "run_times": {"this_property": ["r²SCAN+rVV10 single point with band energies, 5 runs (10 atoms, 54 k-points): from 11 s (bands at 258 k-points) to 22 s (bands at 320 k-points) on 16 vCPUs, summing to 77 s.", "r²SCAN+rVV10 single point with band energies (10 atoms, 54 k-points, bands at 2 k-points): 24 s on 4 vCPUs (Intel Xeon).", "BoltzTraP2, band interpolation and Boltzmann transport (10 atoms, 3 bands, 574 irreducible k-points): 5 s on 4 vCPUs (AMD EPYC).", "Together these used 22 vCPU-minutes."]}}